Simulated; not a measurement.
{"property": "how strain changes a point defect's energies", "host": "wurtzite AlN", "formula": "AlN", "defect": "Be on a site of Al paired with Ge on a site of Al", "symbol": "Be_Al–Ge_Al", "method": "Plane-wave PAW DFT, in a supercell of 300 sites with one k-point at Γ, Gaussian smearing of 0.01 eV and no symmetry, at 0 K and without vibrations, dispersion or spin–orbit coupling. Each charge starts from its own lowest site, structure and spin, which a search of many sites, rebonded shapes and random moves had found in r²SCAN and HSE06, without strain and with an older build. HSE06 relaxed the atoms to 0.005 eV/Å without strain, and to 0.01 at each strain of the series. DD-r²SCAN and r²SCAN each moved the atoms again, without strain. Each method has its own lattice and elastic constants, and its cutoff's middle is 510 eV in HSE06, 570 eV in DD-r²SCAN and 570 eV in r²SCAN. DD-r²SCAN is a dielectric-dependent global hybrid on r²SCAN, whose 23.6% of exact exchange is the inverse of r²SCAN's optical permittivity. G₀W₀ gives only the slope of the host's gap, on r²SCAN's orbitals and lattice and among 6×6×2 k-points, and warned that its gap or screening isn't converged. Each relaxed cell was searched for lower electronic states, with an open shell's net spin held. A strained one starts from the unstrained structure and magnetic order, so another form may come lower under strain. Dipoles come from the stress less the perfect supercell's, averaged over the defect's own symmetry. Charged formation energies have Kumagai and Oba's correction, with r²SCAN's static permittivity and its slope in the strain. Their dipoles take the band edge's own slope, in place of the program's estimated offset.", "known_error": "Against measurements, and as a share of their mean size, HSE06 missed the volumes of 12 dopants in Si, Ge, GaAs and diamond by 20% on average, the pressure shifts of 16 levels in Si, Ge, GaAs and InP by 19%, and the traceless dipoles of 6 defects in Si and diamond by 26%, with every clear sign right. Most of those levels' shifts are largely the band's own. No other host was checked, and so no oxide or nitride.", "definitions": "Strain and stress are positive in tension. The conventional cell's a lies along x and its b in the plane of x and y, and tensors are listed as xx, yy, zz, yz, xz and xy. The elastic dipole is minus the formation energy's slope in the strain, with the atoms' chemical potentials fixed. The relaxation volume is that energy's slope in the pressure, where 1 Å³ is 6.24 meV/GPa. It's the crystal's change of volume at a fixed number of sites. An atom's listed neighbours are only its nearest, and may leave out bonds that are over about a tenth longer. A charged defect's values depend on where its electrons go, and have the Fermi level tied to the valence band's top unless they name the conduction band. Where a strain splits either edge, dipoles and slopes take its mean, while the series takes the highest valence state and the lowest conduction one. Under biaxial strain the crystal is a film on the named plane with a free face, and under uniaxial stress a bar along the named direction with free sides, both by linear elasticity. Slopes are for the printed orientation under each equivalent plane or direction. The series takes at each sign the one that lowers the energy most, as if the defect could turn. Each charge is oriented and turned by itself, so the difference of two charges' printed slopes needn't be a level's. The values hold only for the printed form and its copies under the host's symmetry. Any form on an unlike site or along an unlike bond (basal instead of along c, or the reverse) wasn't strained, though it can lie close in energy and have slopes of the other sign.", "notes": ["At the charge -2: In the search this pair lay above its separated parts at every Fermi level, so it isn't bound, and would last only while they can't move."], "host_crystal": {"space_group": "P6_3mc", "a_b_c_Å": {"HSE06": [3.105, 3.105, 4.968], "DD-r²SCAN": [3.094, 3.094, 4.951], "r²SCAN": [3.107, 3.107, 4.979]}, "volume_per_atom_Å3": {"HSE06": 10.37, "DD-r²SCAN": 10.26, "r²SCAN": 10.41}, "bulk_modulus_GPa": {"HSE06": 212, "DD-r²SCAN": 220, "r²SCAN": 210}, "elastic_constants_in_HSE06_GPa": {"C11": 406, "C12": 140, "C13": 110, "C33": 381, "C44": 123, "C66": 133}, "band_gap_eV": {"HSE06": 5.62, "DD-r²SCAN": 6.79, "r²SCAN": 4.91}, "gap_under_pressure_meV_per_GPa": {"HSE06": 43.7, "DD-r²SCAN": 43.8, "r²SCAN": 42.1, "G₀W₀": 47.5}, "dipole_to_add_per_unit_charge_for_the_conduction_band_in_HSE06_eV": [12.2, 12.2, 4.4, 0.0, 0.0, 0.0]}, "states": [{"charge": 1, "net_spin_μB": 1, "structure_in_HSE06": {"point_group_within_0.04_Å": "1", "in_words": "One Ge has 4 N at 1.86 to 1.88 Å, and lies on a site of Al, which in the perfect crystal has 4 neighbours at a mean 1.89 Å. One Be has 3 N at 1.70 to 1.77 Å, and lies 0.41 Å from a site of Al, which in the perfect crystal has 4 neighbours at a mean 1.89 Å. The largest moments, in μB, are 0.65 on N.", "nearest_atoms_Å": ["Be 1.54 0.01 -0.20", "Ge -1.54 -0.01 0.20", "N 2.99 -0.86 -0.37", "N 1.52 1.70 -0.37", "N 0.01 -0.86 -0.37", "N -1.58 1.76 -0.38", "N -1.58 -0.01 2.08", "N -3.10 -0.89 -0.38", "N 1.52 -0.01 2.34"]}, "Bader_charges_and_volumes_in_HSE06": "Ge +2.12 e and 8.3 Å³; Be +1.72 e and 1.7 Å³; the perfect host's Al +2.48 e and 3.7 Å³; the perfect host's N -2.48 e and 17.0 Å³", "elastic_dipole_eV": {"HSE06": [-7.0, -6.4, 6.2, 0.0, 0.1, 0.1], "DD-r²SCAN": [-7.2, -6.7, 6.6, 0.0, 0.1, 0.1], "r²SCAN": [-6.6, -6.2, 5.8, 0.0, 0.1, 0.1]}, "relaxation_volume_Å3": {"HSE06": -1.4, "DD-r²SCAN": -1.3, "r²SCAN": -1.4}, "relaxation_volume_with_the_Fermi_level_at_the_conduction_band_Å3": {"HSE06": 5.6, "DD-r²SCAN": 5.7, "r²SCAN": 5.4}, "slopes_of_the_formation_energy": {"meV_per_%_of_biaxial_strain": {"(0 0 1)": {"HSE06": 170, "DD-r²SCAN": 176, "r²SCAN": 160}}, "meV_per_%_of_strain_under_uniaxial_stress": {"[1 0 0]": {"HSE06": 64, "DD-r²SCAN": 66, "r²SCAN": 60}, "[1 1 0]": {"HSE06": 58, "DD-r²SCAN": 60, "r²SCAN": 54}, "[0 1 0]": {"HSE06": 60, "DD-r²SCAN": 62, "r²SCAN": 57}}}}, {"charge": 0, "net_spin_μB": 0, "structure_in_HSE06": {"point_group_within_0.1_Å": "m", "in_words": "One Ge has 4 N at 1.85 to 1.89 Å, and lies on a site of Al, which in the perfect crystal has 4 neighbours at a mean 1.89 Å. One Be has 4 N at 1.79 to 1.92 Å, and lies on a site of Al, which in the perfect crystal has 4 neighbours at a mean 1.89 Å.", "nearest_atoms_Å": ["Be 0.79 0.46 1.24", "Ge -0.79 -0.46 -1.24", "N 0.74 0.43 3.03", "N 2.24 -0.43 0.63", "N 0.74 2.16 0.63", "N -0.78 -0.45 0.61", "N 0.72 0.42 -1.90", "N -0.81 -2.23 -1.88", "N -2.33 0.41 -1.88"]}, "Bader_charges_and_volumes_in_HSE06": "Ge +2.11 e and 8.3 Å³; Be +1.72 e and 1.7 Å³", "elastic_dipole_eV": {"HSE06": [-5.6, -5.8, -4.7, 0.0, 0.1, 0.2], "DD-r²SCAN": [-5.7, -5.9, -4.8, 0.1, 0.1, 0.2], "r²SCAN": [-5.3, -5.6, -4.4, 0.1, 0.1, 0.2]}, "relaxation_volume_Å3": {"HSE06": -4.0, "DD-r²SCAN": -4.0, "r²SCAN": -3.9}, "slopes_of_the_formation_energy": {"meV_per_%_of_biaxial_strain": {"(0 0 1)": {"HSE06": 87, "DD-r²SCAN": 89, "r²SCAN": 84}}, "meV_per_%_of_strain_under_uniaxial_stress": {"[1 0 0], [1 1 0]": {"HSE06": 29, "DD-r²SCAN": 30, "r²SCAN": 28}, "[0 1 0]": {"HSE06": 34, "DD-r²SCAN": 35, "r²SCAN": 33}}}}, {"charge": -2, "net_spin_μB": 0, "structure_in_HSE06": {"point_group_within_0.1_Å": "m", "in_words": "One Ge has 3 N at 1.95 to 2.02 Å, and lies on a site of Al, which in the perfect crystal has 4 neighbours at a mean 1.89 Å. One Be has 4 N at 1.74 to 1.85 Å, and lies on a site of Al, which in the perfect crystal has 4 neighbours at a mean 1.89 Å. One N lies between the sites, with 4 Al at 1.81 to 1.96 Å. A site of N, which in the perfect crystal has 4 neighbours at a mean 1.89 Å, is empty, with 1 Ge at 1.87 Å and 3 Al at 1.90 to 1.95 Å from its middle.", "nearest_atoms_Å": ["Ge -0.33 0.19 -0.51", "N -0.43 0.25 2.24", "Be 1.17 -0.67 -3.08", "N 1.20 -0.69 -1.35", "Al -1.98 -0.67 2.06", "Al -0.41 2.05 2.06", "Al 1.14 -0.66 2.03", "N 1.15 -2.42 -3.64", "N 2.67 0.21 -3.64", "N -0.35 0.20 -3.66", "Al -0.41 0.24 4.20", "N -2.00 -0.69 -1.24", "N -0.40 2.07 -1.24"]}, "Bader_charges_and_volumes_in_HSE06": "Ge +1.05 e and 14.4 Å³; Be +1.72 e and 1.7 Å³; N -2.48 e and 15.4 Å³", "elastic_dipole_eV": {"HSE06": [9.7, 9.7, 3.1, 0.6, -1.1, 0.0], "DD-r²SCAN": [9.9, 9.9, 3.8, 0.6, -1.1, 0.1], "r²SCAN": [9.9, 9.9, 2.9, 0.5, -0.9, 0.1]}, "relaxation_volume_Å3": {"HSE06": 5.4, "DD-r²SCAN": 5.5, "r²SCAN": 5.6}, "relaxation_volume_with_the_Fermi_level_at_the_conduction_band_Å3": {"HSE06": -8.6, "DD-r²SCAN": -8.5, "r²SCAN": -7.9}, "slopes_of_the_formation_energy": {"meV_per_%_of_biaxial_strain": {"(0 0 1)": {"HSE06": -176, "DD-r²SCAN": -176, "r²SCAN": -182}}, "meV_per_%_of_strain_under_uniaxial_stress": {"[1 0 0], [1 1 0], [0 1 0]": {"HSE06": -62, "DD-r²SCAN": -63, "r²SCAN": -65}}}}], "levels": [{"transition": "(+1/0)", "notes": ["These charges' lowest forms are different centres, on unlike sites, along unlike axes or with their parts exchanged. So this level and its shifts hold only if the defect can move from one to the other.", "In r²SCAN it lies outside the gap."], "above_the_valence_band_eV": {"HSE06": 0.45, "DD-r²SCAN": 0.98, "r²SCAN": -0.01}, "growth_of_its_distance_from_the_valence_band_meV_per_GPa": {"HSE06": -17, "DD-r²SCAN": -16, "r²SCAN": -16}, "growth_of_its_distance_from_the_conduction_band_meV_per_GPa": {"HSE06": 60, "DD-r²SCAN": 60, "r²SCAN": 58}}, {"transition": "(0/-2)", "notes": ["These charges' lowest forms are different centres, on unlike sites, along unlike axes or with their parts exchanged. So this level and its shifts hold only if the defect can move from one to the other."], "above_the_valence_band_eV": {"HSE06": 5.24, "DD-r²SCAN": 5.87, "r²SCAN": 4.61}, "growth_of_its_distance_from_the_valence_band_meV_per_GPa": {"HSE06": 30, "DD-r²SCAN": 30, "r²SCAN": 29}, "growth_of_its_distance_from_the_conduction_band_meV_per_GPa": {"HSE06": 14, "DD-r²SCAN": 14, "r²SCAN": 13}}], "agreement_of_the_methods": "Each of the defect's volumes and slopes has 3 methods. Of the 18 that aren't close to zero, they agree on every sign, and their range is a median 6% of the largest size. They agree on the order of the charges' volumes.", "series_in_HSE06": {"hydrostatic_pressure": {"volume_change_%": [-1.5, 0.0, 1.5], "pressure_GPa": [3.27, 0.0, -3.08], "band_gap_eV": [5.761, 5.623, 5.485], "charge_+1": {"change_in_formation_energy_meV": [-30, 0, 25], "the_same_at_the_conduction_band_meV": [108, 0, -113], "mean_distance_from_Ge_to_its_4_nearest_N_Å": [1.863, 1.871, 1.879], "mean_distance_from_Be_to_its_3_nearest_N_Å": [1.71, 1.72, 1.729]}, "charge_0": {"change_in_formation_energy_meV": [-83, 0, 78], "mean_distance_from_Ge_to_its_4_nearest_N_Å": [1.863, 1.87, 1.878], "mean_distance_from_Be_to_its_4_nearest_N_Å": [1.818, 1.832, 1.846]}, "charge_-2": {"change_in_formation_energy_meV": [102, 0, -110], "mean_distance_from_Ge_to_its_3_nearest_N_Å": [1.983, 1.995, 2.007], "mean_distance_from_Be_to_its_4_nearest_N_Å": [1.797, 1.811, 1.824]}, "(+1/0)_between_different_centres_above_the_valence_band_eV": [0.399, 0.451, 0.504], "(0/-2)_between_different_centres_above_the_valence_band_eV": [5.329, 5.236, 5.142]}, "biaxial_strain_on_(0 0 1)": {"strain_%": [-2.0, -1.0, 0.0, 1.0, 2.0], "stress_GPa": [-10.51, -5.05, 0.0, 4.65, 8.92], "volume_change_per_unit_strain": 1.42, "band_gap_eV": [6.014, 5.84, 5.623, 5.405, 5.189], "rise_of_the_valence_top_beyond_its_mean_slope_meV": [28, -2, 0, -4, -15], "charge_+1": {"change_in_formation_energy_meV": [-320, -174, 0, 164, 316], "the_same_at_the_conduction_band_meV": [71, 43, 0, -54, -118], "mean_distance_from_Ge_to_its_4_nearest_N_Å": [1.856, 1.864, 1.871, 1.879, 1.887], "mean_distance_from_Be_to_its_3_nearest_N_Å": [1.685, 1.702, 1.72, 1.738, 1.757]}, "charge_0": {"change_in_formation_energy_meV": [-189, -91, 0, 83, 158], "mean_distance_from_Ge_to_its_4_nearest_N_Å": [1.855, 1.863, 1.87, 1.878, 1.885], "mean_distance_from_Be_to_its_4_nearest_N_Å": [1.805, 1.818, 1.832, 1.846, 1.861]}, "charge_-2": {"change_in_formation_energy_meV": [249, 168, 0, -179, -369], "mean_distance_from_Ge_to_its_3_nearest_N_Å": [1.962, 1.978, 1.995, 2.016, 2.039], "mean_distance_from_Be_to_its_4_nearest_N_Å": [1.783, 1.796, 1.811, 1.826, 1.842]}, "(+1/0)_between_different_centres_above_the_valence_band_eV": [0.582, 0.534, 0.451, 0.37, 0.293], "(0/-2)_between_different_centres_above_the_valence_band_eV": [5.455, 5.365, 5.236, 5.105, 4.972]}, "uniaxial_stress_along_[1 0 0]_unless_another_is_named": {"strain_%": [-1.0, 0.0, 1.0], "stress_GPa": [-3.53, 0.0, 3.35], "volume_change_per_unit_strain": 0.51, "band_gap_eV": [5.698, 5.623, 5.544], "charge_+1": {"direction": ["[1 0 0]", null, "[1 1 0]"], "change_in_formation_energy_meV": [-64, 0, 56], "the_same_at_the_conduction_band_meV": [11, 0, -22], "mean_distance_from_Ge_to_its_4_nearest_N_Å": [1.869, 1.871, 1.874], "mean_distance_from_Be_to_its_3_nearest_N_Å": [1.713, 1.72, 1.726]}, "charge_0": {"direction": ["[0 1 0]", null, "[1 0 0]"], "change_in_formation_energy_meV": [-35, 0, 28], "mean_distance_from_Ge_to_its_4_nearest_N_Å": [1.868, 1.87, 1.873], "mean_distance_from_Be_to_its_4_nearest_N_Å": [1.828, 1.832, 1.837]}, "charge_-2": {"direction": ["[1 0 0]", null, "[1 1 0]"], "change_in_formation_energy_meV": [57, 0, -67], "mean_distance_from_Ge_to_its_3_nearest_N_Å": [1.989, 1.995, 2.002], "mean_distance_from_Be_to_its_4_nearest_N_Å": [1.806, 1.811, 1.817]}, "(+1/0)_between_different_centres_above_the_valence_band_eV": [0.481, 0.451, 0.423], "(0/-2)_between_different_centres_above_the_valence_band_eV": [5.282, 5.236, 5.188]}}, "run_times": ["HSE06 relaxation and search for lower states of the perfect supercell, in the DFT code (300 atoms): 30 s on one H100.", "HSE06 relaxation and search for lower states, in the DFT code, 3 runs (300 atoms): 34 to 40 s each on one H100.", "HSE06 relaxations and searches for lower states under strain of the perfect supercell, in the DFT code, 5 runs (300 atoms): 50 to 97 s each on one H200.", "HSE06 relaxations and searches for lower states under strain, in the DFT code, 3 runs (300 atoms): 198 to 250 s each on one H100.", "DD-r²SCAN relaxation and search for lower states of the perfect supercell, in the DFT code (300 atoms): 43 s on one H200.", "DD-r²SCAN relaxation and search for lower states, in the DFT code, 3 runs (300 atoms): 41 to 51 s each on one H100.", "r²SCAN relaxation and search for lower states of the perfect supercell, in the DFT code (300 atoms): 66 s on 16 vCPUs (AMD EPYC).", "r²SCAN relaxation and search for lower states, in the DFT code, 3 runs (300 atoms): 121 to 254 s each on 16 vCPUs (AMD EPYC 9755, Intel Xeon 6975P-C)."]}